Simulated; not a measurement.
{"formula": "V9Cu", "space_group": "Cmmm", "property": "plasma frequency and Fermi velocity", "method": {"name": "r²SCAN", "program": "The DFT code and BoltzTraP2 26.3.1", "known_error": "In our tests on 28 metals, its plasma frequencies missed the measured ones by 13% in the median and were mostly too high, most of all in the magnets Fe and FeSn, at 1.7 and 2.6 times the measured."}, "notes": ["BoltzTraP2 interpolated the bands from 5628 irreducible k-points. The sums over the Fermi surface are at 300 K, without spin–orbit coupling. The plasma frequency is Drude's, unscreened. All electrons are taken to have one mean free path λ, which isn't calculated. Correlations that make electrons heavier are left out."], "values": {"plasma_frequency_eV": 5.75, "rms_fermi_velocity_1e5_m_per_s": 3.59, "resistivity_times_mean_free_path_1e-16_ohm_m2": 5.86, "lowest_plasma_frequency_eV": 3.8, "highest_plasma_frequency_eV": 6.93, "resistivity_times_mean_free_path_along_best_axis_1e-16_ohm_m2": 4.01, "resistivity_times_mean_free_path_along_worst_axis_1e-16_ohm_m2": 13.2}, "structure": {"cell": {"a": 3.037, "b": 3.97, "c": 21.676}, "sites": [["V", "2a", 0, 0, 0], ["V", "4k", 0, 0, 0.2034], ["V", "4k", 0, 0, 0.4025], ["V", "4l", 0, 0.5, 0.1012], ["V", "4l", 0, 0.5, 0.3044], ["Cu", "2c", 0.5, 0, 0.5]], "relaxed_in": "r²SCAN", "starting_structure": "a guess, made by putting other elements into another crystal's structure, and relaxing or resizing it with learned potentials"}, "ground_state": {"method": "r²SCAN", "program": "dft", "energy_above_hull_meV_per_atom": 8, "magnetic_order": "none"}, "notes_on_the_results": {"notes": ["The plasma frequency is 6.93 eV along a, 6.06 along b and 3.80 along c, with a root mean square of 5.75. On their own k-mesh, these sums have 1.28 states per eV and atom at the Fermi level.", "The resistivity times λ is 4.01 × 10⁻¹⁶ Ω m² along a, 5.36 along b and 13.2 along c, with a harmonic mean of 5.86."]}, "run_times": {"this_property": ["r²SCAN single point with band energies, 14 runs (10 atoms, 338 k-points): from 12 s (bands at 172 k-points) to 32 s (bands at 1,126 k-points) on 16 vCPUs (AMD EPYC), summing to 5.1 min.", "BoltzTraP2, band interpolation and Boltzmann transport, 4 runs (10 atoms, 15 bands): from 7 s (172 irreducible k-points) to 33 s (2,109 irreducible k-points) on 4 vCPUs (AMD EPYC), summing to 58 s.", "BoltzTraP2, band interpolation and Boltzmann transport (10 atoms, 15 bands, 5,628 irreducible k-points): 1.9 min on 32 vCPUs (Intel Xeon).", "Together these used 2.4 vCPU-hours."]}}